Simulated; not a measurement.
{"formula": "CePN3", "space_group": "Cmcm", "property": "orbital make-up of the electronic states", "method": {"name": "r²SCAN, with Löwdin's projections of the states", "program": "our DFT code", "known_error": "In our tests on 61 crystals, our DFT code and VASP agreed within 0.05 eV on a centre and 1 point on a share nine times in ten, but another choice of orbitals often changes a share by 10 to 60% of itself, and typically moves a centre by 0.1 eV, or by 0.3 for an early metal's d and 0.7 for a metal's p."}, "notes": ["Our DFT code projects the states on free atoms' orbitals, made orthogonal by Löwdin's method, and our own script averages over energy, so counts and shares are approximate.", "A shell's centre is the mean energy of the middle 80% of its filled states, over all its element's atoms, and its marks are the means around their 10% and 90% points. Its count includes its share of the bonds, so a formally empty shell has one too.", "What a shell has below the lowest energy that is counted, as in the 2s bands of N, O and F, is left out, so its count can be short.", "Energies are from the valence-band top, and states are counted down to −12 eV. A shell may have gaps between its marks, so its centre is a mean and needn't be a level. Weight in a distant band can pull a mark far out, and the centre too.", "The shares of the highest filled and the lowest empty state are means over any states that are degenerate with them. Those within 0.3 eV can differ, since a flatter band nearby can outweigh that state.", "The rest of the states lies in shells that aren't named, such as most elements' outer s, or in no orbital, as between the atoms. Most metals' empty p shells aren't projected on, so their neighbours' counts and shares take in part of that weight.", "The d shell of Ce is wide enough to take in part of the neighbours' states, so its weight in the filled states can be too high.", "These states are calculated without spin–orbit coupling, which would split Ce 4f.", "The remaining notes are on the crystal's structure and ground state.", "The gap in r²SCAN is typically 20 to 30% too narrow, by our tests."], "values": {"filled_shells": {"Ce 5d": {"electrons_per_atom": 1.6, "centre_eV": -2.83, "lower_mark_eV": -5.6, "upper_mark_eV": -0.9}, "Ce 4f": {"electrons_per_atom": 0.9, "centre_eV": -1.05, "lower_mark_eV": -3.1, "upper_mark_eV": -0.3}, "P 3p": {"electrons_per_atom": 1.2, "centre_eV": -5.66, "lower_mark_eV": -8.8, "upper_mark_eV": -2.6}, "N 2p": {"electrons_per_atom": 4.1, "centre_eV": -2.5, "lower_mark_eV": -6.4, "upper_mark_eV": -0.7}}, "shares_within_0.3_eV_of_the_valence_band_top_percent": {"N 2p": 71, "Ce 4f": 23, "Ce 5d": 3, "the rest": 3}, "shares_within_0.3_eV_of_the_conduction_band_bottom_percent": {"Ce 4f": 98, "N 2p": 1, "Ce 5d": 1, "the rest": 1}, "shares_of_the_highest_filled_state_percent": {"N 2p": 74, "Ce 4f": 20, "Ce 5d": 3, "the rest": 4}, "shares_of_the_lowest_empty_state_percent": {"Ce 4f": 98, "Ce 5d": 1, "the rest": 1}}, "structure": {"cell": {"a": 11.948, "b": 6.876, "c": 9.627}, "sites": [["Ce", "4a", 0, 0, 0], ["Ce", "8e", 0.3278, 0, 0], ["P", "4c", 0, 0.4132, 0.25], ["P", "8g", 0.1251, 0.79, 0.25], ["N", "4c", 0, 0.8914, 0.25], ["N", "8f", 0, 0.3076, 0.1006], ["N", "8g", 0.1135, 0.5509, 0.25], ["N", "16h", 0.1784, 0.156, 0.6024]], "relaxed_in": "r²SCAN", "starting_structure": "a guess, made by putting other elements into another crystal's structure, and relaxing or resizing it with learned potentials"}, "ground_state": {"method": "r²SCAN", "program": "our DFT code", "energy_above_hull_meV_per_atom": 0, "magnetic_order": "none"}, "run_times": {"this_property": ["Our DFT code, r²SCAN single point with density of states (30 atoms, 75 k-points, 600-point k-mesh for the density of states): 95 s on 16 vCPUs (Intel Xeon)."]}}